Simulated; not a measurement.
{"material": "amorphous Si₆₄Sc₂₇Sr₉ oxynitride with 32% N", "family": "silicate, aluminate and oxynitride glasses", "design": {"Al": 0, "Mg": 0, "Sr": 9, "La": 0, "Y": 0, "Sc": 27, "Ta": 0, "Ti": 0, "nitrogen": 32}, "nominal_atomic_percent": {"Si": 25.3, "Sc": 10.67, "Sr": 3.56, "O": 41.12, "N": 19.35}, "method": "One small cell of this glass, which a learned potential quenched from the melt. r²SCAN in the DFT code relaxed the atoms without spin, in a cell whose volume the potential had set, and HSE06 was run on the result. A gap lies between a cell's highest filled and lowest empty levels at Γ, so tail and defect states count. The formation energy is from the elements' crystals and O₂ and N₂ molecules, with no correction. The quench is many orders of magnitude faster than any real melt's, and the glass has no hydrogen or pores, so a deposited film may be denser or lighter. This composition may crystallise, unmix or lose nitrogen when it is really melted.", "check_against_measurements": "None of these values has been checked against measurements.", "atoms_in_the_cell": {"N": 16, "O": 33, "Sc": 8, "Si": 21, "Sr": 3}, "shows_crystalline_order": false, "formation_energy_ev_per_atom": -2.505, "r2scan_gap_ev": 2.967, "hse06_gap_ev": 4.126, "relaxation": {"converged": true, "steps": 6, "energy_change_ev": -0.156, "largest_force_left_ev_per_angstrom": 0.053}, "structure_from_the_learned_potential": {"cubic_cell_side_angstrom": 10.173, "positions_angstrom": {"N": [[1.134, 2.6, 4.97], [1.175, 6.48, 2.723], [3.926, 5.475, 2.773], [9.757, 7.527, 9.856], [8.963, 8.153, 2.484], [8.304, 9.897, 0.19], [9.638, 4.735, 1.222], [2.332, 5.251, 0.488], [8.956, 8.813, 7.36], [3.974, 0.693, 8.764], [5.826, 5.807, 7.879], [3.265, 7.9, 4.091], [7.572, 4.317, 9.639], [9.232, 1.832, 6.813], [8.817, 5.646, 3.862], [4.869, 9.427, 0.749]], "O": [[0.122, 4.363, 8.725], [7.072, 7.531, 0.741], [9.445, 2.272, 10.062], [1.453, 3.667, 2.555], [7.453, 0.228, 2.889], [0.124, 7.687, 4.942], [5.298, 8.123, 5.866], [9.056, 3.044, 3.22], [7.162, 1.321, 8.164], [7.475, 3.817, 6.945], [4.93, 4.168, 0.585], [3.468, 3.993, 7.445], [2.19, 5.558, 5.028], [6.112, 8.098, 3.389], [4.592, 6.734, 0.329], [0.741, 6.96, 7.512], [2.583, 0.848, 0.881], [8.021, 8.868, 4.952], [0.306, 1.145, 2.635], [4.688, 5.107, 5.576], [6.587, 1.667, 5.628], [6.027, 8.561, 8.832], [7.026, 4.333, 2.172], [3.923, 1.542, 6.164], [8.346, 6.225, 7.705], [2.791, 9.317, 6.728], [1.638, 1.369, 7.351], [0.312, 10.142, 5.413], [4.815, 0.04, 4.267], [4.712, 2.812, 4.173], [2.416, 8.678, 9.922], [3.289, 6.561, 7.628], [6.674, 2.115, 0.792]], "Sc": [[6.626, 7.717, 7.186], [6.068, 0.518, 9.7], [1.902, 6.888, 9.288], [9.072, 0.563, 8.648], [3.075, 3.568, 5.481], [2.339, 7.547, 6.128], [5.477, 4.665, 3.804], [8.571, 1.213, 1.636]], "Si": [[0.511, 1.467, 6.091], [9.445, 8.923, 5.727], [9.801, 6.943, 3.463], [5.603, 8.016, 0.182], [6.498, 3.713, 0.672], [7.223, 4.981, 8.104], [9.291, 3.923, 9.884], [4.357, 5.372, 7.218], [3.15, 0.579, 7.307], [2.712, 6.344, 3.632], [8.648, 4.55, 2.638], [3.943, 5.433, 1.069], [5.101, 1.443, 5.0], [9.49, 7.418, 8.217], [7.578, 8.884, 3.352], [8.581, 8.255, 0.696], [4.838, 8.551, 4.372], [0.514, 2.568, 3.365], [7.596, 2.158, 6.824], [1.11, 5.061, 1.685], [3.422, 9.97, 10.153]], "Sr": [[2.319, 2.82, 9.499], [9.975, 4.772, 6.22], [1.703, 9.379, 2.398]]}}, "structure_relaxed_by_dft": {"cubic_cell_side_angstrom": 10.173, "positions_angstrom": {"N": [[1.124, 2.586, 4.958], [1.189, 6.486, 2.717], [3.938, 5.483, 2.764], [9.75, 7.494, 9.883], [8.943, 8.157, 2.503], [8.295, 9.888, 0.219], [9.653, 4.735, 1.203], [2.337, 5.238, 0.478], [8.976, 8.808, 7.383], [3.946, 0.708, 8.774], [5.833, 5.808, 7.844], [3.273, 7.893, 4.125], [7.589, 4.293, 9.615], [9.229, 1.841, 6.801], [8.864, 5.618, 3.867], [4.874, 9.428, 0.742]], "O": [[0.13, 4.319, 8.696], [7.065, 7.506, 0.752], [9.456, 2.259, 10.078], [1.442, 3.663, 2.555], [7.45, 0.24, 2.96], [0.119, 7.684, 4.942], [5.305, 8.173, 5.901], [9.051, 3.033, 3.187], [7.16, 1.344, 8.172], [7.489, 3.824, 6.931], [4.943, 4.166, 0.576], [3.473, 4.021, 7.363], [2.189, 5.545, 5.02], [6.107, 8.103, 3.418], [4.583, 6.733, 0.301], [0.742, 6.941, 7.541], [2.551, 0.822, 0.865], [8.002, 8.846, 4.984], [0.294, 1.137, 2.627], [4.714, 5.15, 5.516], [6.574, 1.684, 5.632], [6.057, 8.572, 8.841], [7.035, 4.354, 2.164], [3.91, 1.549, 6.16], [8.342, 6.237, 7.696], [2.765, 9.326, 6.734], [1.621, 1.363, 7.352], [0.302, 10.134, 5.4], [4.814, 0.044, 4.272], [4.694, 2.806, 4.172], [2.437, 8.646, 9.931], [3.299, 6.58, 7.582], [6.663, 2.121, 0.8]], "Sc": [[6.657, 7.749, 7.19], [6.051, 0.503, 9.705], [1.912, 6.906, 9.292], [9.047, 0.615, 8.702], [3.083, 3.575, 5.439], [2.303, 7.569, 6.138], [5.482, 4.664, 3.786], [8.539, 1.208, 1.666]], "Si": [[0.502, 1.455, 6.084], [9.436, 8.92, 5.741], [9.806, 6.949, 3.46], [5.609, 8.012, 0.177], [6.514, 3.718, 0.658], [7.236, 4.989, 8.095], [9.309, 3.9, 9.867], [4.366, 5.403, 7.157], [3.144, 0.587, 7.31], [2.719, 6.351, 3.644], [8.662, 4.543, 2.62], [3.95, 5.432, 1.048], [5.093, 1.442, 5.007], [9.495, 7.415, 8.239], [7.566, 8.891, 3.386], [8.57, 8.241, 0.715], [4.841, 8.559, 4.403], [0.506, 2.554, 3.352], [7.6, 2.164, 6.822], [1.119, 5.057, 1.681], [3.42, 9.96, 10.156]], "Sr": [[2.298, 2.79, 9.524], [9.998, 4.743, 6.232], [1.701, 9.396, 2.42]]}}, "run_times": ["a learned potential's quench at 7 K/ps in LAMMPS, 4 melts to a run, 4 runs (399 to 400 atoms): 4,029 to 4,120 s each on 4 vCPUs (AMD EPYC).", "a learned potential's quench of 6 small cells in LAMMPS (81 atoms): 206 s on 4 vCPUs (AMD EPYC).", "r²SCAN relaxation, 6 runs (78 to 81 atoms): 35 to 63 s each on 16 vCPUs (Intel Xeon).", "r²SCAN single point, 6 runs (78 to 81 atoms): 7 to 12 s each on 16 vCPUs (Intel Xeon).", "HSE06 single point, 6 runs (78 to 81 atoms): 19 to 36 s each on 16 vCPUs (Intel Xeon)."]}